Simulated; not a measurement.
{"series": "Covers on the 0.75 nm (100) film of RuAl (CsCl type) with both faces ending in Al", "what_changes": "the element on its upper face, at 5.6 atoms per nm²", "about": "These values are gathered from the members' own records, and the series may have further members that aren't given here. A pair of members is compared in the methods that have both. The methods disagree on it if two put it in opposite orders, each by more than any stated margin, and it's otherwise too close to tell if one is within that margin. Signs are counted likewise. A percentage is null where the mean size is within the margin. Agreement between methods doesn't show that they're right.", "quantities": [{"quantity": "the change in the ballistic conductance along [010], in % of the bare film's", "methods_and_checks": ["Plane-wave DFT in VASP, for perfect, free-standing cuts through the crystal, relaxed in r²SCAN, and scaled to each other method's lattice. The cover has one atom in every 2 repeats of the bare film, or 5.6 per nm². It's perfectly ordered, so it changes the bands but scatters nothing. Its atoms lie 4.2 Å apart, in rows that are 4.2 Å apart and run at 45° to [010] and 0° to [011]. Sizes are nominal. The ballistic conductance counts the open channels at 300 K, and isn't a resistivity. It hasn't been checked against measurements."], "members": [{"member": "Cl", "r²SCAN": 16.0, "PBEsol": 13.0, "RPBE": 15.0}, {"member": "F", "r²SCAN": 15.0, "PBEsol": 14.0, "RPBE": 15.0}, {"member": "H", "r²SCAN": 1.0, "PBEsol": 0.0, "RPBE": 1.0}, {"member": "N", "note": "In r²SCAN the cover is unstable to its molecules at this coverage.", "r²SCAN": 36.0, "PBEsol": 37.0, "RPBE": 38.0}, {"member": "O", "r²SCAN": 11.0, "PBEsol": 11.0, "RPBE": 11.0}], "agreement": {"margin": 3.0, "all methods": {"on_each_member's_sign": {"agree": 4, "disagree": 0, "too_close_to_tell": 1}, "on_each_pair's_order": {"agree": 7, "disagree": 0, "too_close_to_tell": 3}}, "PBEsol against r²SCAN": {"on_each_member's_sign": {"agree": 4, "disagree": 0, "too_close_to_tell": 1}, "on_each_pair's_order": {"agree": 7, "disagree": 0, "too_close_to_tell": 3}, "mean_difference": -0.8, "mean_absolute_difference_as_percent_of_the_mean_size": 7.6, "mean_absolute_difference_in_changes_between_members_as_percent_of_their_mean_size": 12.0}, "RPBE against r²SCAN": {"on_each_member's_sign": {"agree": 4, "disagree": 0, "too_close_to_tell": 1}, "on_each_pair's_order": {"agree": 9, "disagree": 0, "too_close_to_tell": 1}, "mean_difference": 0.2, "mean_absolute_difference_as_percent_of_the_mean_size": 3.8, "mean_absolute_difference_in_changes_between_members_as_percent_of_their_mean_size": 8.0}}}, {"quantity": "the change in the ballistic conductance along [011], in % of the bare film's", "methods_and_checks": ["Plane-wave DFT in VASP, for perfect, free-standing cuts through the crystal, relaxed in r²SCAN, and scaled to each other method's lattice. The cover has one atom in every 2 repeats of the bare film, or 5.6 per nm². It's perfectly ordered, so it changes the bands but scatters nothing. Its atoms lie 4.2 Å apart, in rows that are 4.2 Å apart and run at 45° to [010] and 0° to [011]. Sizes are nominal. The ballistic conductance counts the open channels at 300 K, and isn't a resistivity. It hasn't been checked against measurements."], "members": [{"member": "Cl", "r²SCAN": 25.0, "PBEsol": 23.0, "RPBE": 25.0}, {"member": "F", "r²SCAN": 25.0, "PBEsol": 22.0, "RPBE": 24.0}, {"member": "H", "r²SCAN": 15.0, "PBEsol": 14.0, "RPBE": 15.0}, {"member": "N", "note": "In r²SCAN the cover is unstable to its molecules at this coverage.", "r²SCAN": 52.0, "PBEsol": 53.0, "RPBE": 54.0}, {"member": "O", "r²SCAN": 16.0, "PBEsol": 19.0, "RPBE": 19.0}], "agreement": {"margin": 3.0, "all methods": {"on_each_member's_sign": {"agree": 5, "disagree": 0}, "on_each_pair's_order": {"agree": 7, "disagree": 0, "too_close_to_tell": 3}}, "PBEsol against r²SCAN": {"on_each_member's_sign": {"agree": 5, "disagree": 0}, "on_each_pair's_order": {"agree": 7, "disagree": 0, "too_close_to_tell": 3}, "mean_difference": -0.4, "mean_absolute_difference_as_percent_of_the_mean_size": 7.5, "mean_absolute_difference_in_changes_between_members_as_percent_of_their_mean_size": 18.1}, "RPBE against r²SCAN": {"on_each_member's_sign": {"agree": 5, "disagree": 0}, "on_each_pair's_order": {"agree": 8, "disagree": 0, "too_close_to_tell": 2}, "mean_difference": 0.8, "mean_absolute_difference_as_percent_of_the_mean_size": 4.5, "mean_absolute_difference_in_changes_between_members_as_percent_of_their_mean_size": 12.0}}}]}